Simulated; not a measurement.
{"material": "P4/mmm CoPt(001) on P2₁/c Ca₃WO₆(010)", "family": "metals on semiconductors and insulators", "design": {"substrate": "Ca3WO6", "film": "CoPt", "fit": 1}, "method": "One abrupt interface between two stoichiometric slabs in vacuum, at 0 K, with the film strained to the substrate. Indices are on the axes of each space group's standard setting. Each crystal was relaxed beforehand in r²SCAN+rVV10 in VASP. The learned potential PET-MAD ranked its faces and endings, and with D3 chose the arrangement, and but for magnetic metals and some other magnets set the film's thinning and inner displacements and each slab's far face, which DFT holds as they are. r²SCAN+rVV10 in our DFT code (PAW, 480 eV, dipole correction) relaxed up to 6 Å on each side of the interface, and the same atoms of each slab alone, for up to three pairs of endings. The values are those of the pair with the highest work of separation less the cost of its two cuts, which is the potential's less what the bare slabs gain in DFT. Band edges are those of the unstrained bulk crystals in HSE06, plus any spin–orbit shift from r²SCAN in VASP, lined up by the atoms' potentials in each slab's middle, and followed to the interface along any field there.", "check_against_measurements": {"summary": "The barriers were compared with published measurements on 249 pairs, whatever face was measured and with a pair's two barriers related by its measured gap, and were 0.45 eV off for electrons and 0.53 for holes (root mean square), with the largest misses on wide gaps. Their differences between two substrates under one metal beat predicting none, though for electrons only narrowly without the gaps of over 5 eV, but those between two metals on one substrate didn't: they were 0.44 eV off against 0.38, though 70% of those measured at 0.2 eV or more had the right sign. The works were compared with those of 62 pairs, mostly from liquid drops on ceramics or glass and then raised by 28% (the median by which the solid metals' calculated surface energies exceed their liquids' measured surface tensions), and were 0.76 J/m² too high on average, most of all on nitrides, SiC and diamond, and their differences were worse than predicting none (1.04 against 0.54 J/m²). The dipole is unchecked. Where two metals' barriers were calculated to differ by 0.65 eV or more, the measured difference was typically a third of that, so a ranking of metals is the calculation's, and may not hold in real contacts. The 25 electron barriers that were calculated at 0.6 eV or less, with 1.5 eV or more for holes, were 0.5 eV too low on average. About a fifth of the library was added after this comparison: most of its magnets, ordered alloys and semimetals, every crystal of over 24 atoms, and those with Pr, Nd or a noble gas. Eleven electron barriers with those metals, seven of them Cr's, were then 0.77 eV off, or 0.43 without Cr on BN, which was 2.2 eV too low. Three more were stopped unfinished.", "properties": {"electron barrier": {"bar": "missed, with an error in a change of substrate of 0.63 eV, against a bar of 0.40 and 1.31 for predicting no change", "least_change_taken_as_resolved": "0.65 eV"}, "hole barrier": {"bar": "missed, with an error in a change of substrate of 0.80 eV, against a bar of 0.40 and 1.71 for predicting no change", "least_change_taken_as_resolved": "0.8 eV"}}, "failed": {"a barrier's change between two metals on one substrate": "an error of 0.44 eV, against a bar of 0.40 and 0.38 for predicting no change", "work of separation": "an error in a change of 1.04 J/m², against a bar of 0.45 and 0.54 for predicting no change"}}, "known_limit": "Against measurements of liquid metals on crystals with a gap, this method's works of separation did worse than predicting no change. They are those of ideal, clean faces, and can be many times the measured ones, above all on diamond, SiC and nitrides.", "warnings": ["Nothing tests how far the two crystals would react in time, or whether this interface could be grown. Other faces, endings or oxygen contents can give very different values."], "substrate": {"formula": "Ca3WO6", "space_group": "P2_1/c", "lattice_lengths_A": [5.518, 5.811, 9.664], "face": "(010)", "cells_in_the_ending": 1, "outer_planes_before_relaxing": "O₂, CaO at 1.0 Å, CaW at 1.3 Å, CaO at 1.6 Å", "on_the_relaxed_bare_face": "each element's outermost atom lies at a depth of 0.0 Å for O, 0.7 Å for Ca and 1.2 Å for W", "hse06_gap_eV": 4.62, "r2scan_rvv10_gap_without_spin_orbit_coupling_eV": 3.63, "spin_orbit_coupling_included": true, "bare_ionisation_energy_eV": 7.36, "bare_electron_affinity_eV": 2.74}, "film": {"formula": "CoPt", "space_group": "P4/mmm", "lattice_lengths_A": [2.672, 2.672, 3.711], "face": "(001)", "cells_in_the_ending": 1, "outer_planes_before_relaxing": "Co, Pt at 1.9 Å", "on_the_relaxed_bare_face": "each element's outermost atom lies at a depth of 0.0 Å for Co and 1.8 Å for Pt", "note": "The lattice lengths are the unstrained crystal's, and the bare levels the strained film's.", "bare_work_function_eV": 4.41}, "fit": "6 cells of CoPt(001) on 1 of Ca₃WO₆(010), with [100] along [100], in 44.0 Å² and 118 atoms; the film is strained by +3.3% and −0.6% in the plane and −1.5% along its normal", "values": {"electron_barrier_eV": 0.78, "hole_barrier_eV": 3.84, "work_of_separation_J_per_m2": 1.7, "shortest_distance_across_A": 1.91, "interface_dipole_eV": 0.89}, "standard_errors": {}, "definitions": {"electron_barrier_eV": "The substrate's conduction edge less the Fermi level.", "hole_barrier_eV": "The Fermi level less the substrate's valence edge.", "work_of_separation_J_per_m2": "The energy to part the interface into two relaxed slabs, with the film still strained.", "shortest_distance_across_A": "The shortest distance between an atom of the substrate and one of the film.", "interface_dipole_eV": "How far joining raises the film's levels against the substrate's, from where a common vacuum level puts them."}, "search": ["the learned potential PET-MAD, with D3's dispersion, relaxed 32 placings of 4 pairs of endings, and has a work of separation of 2.17 J/m² for this one", "Ca₃WO₆ ends, before relaxing and in one cell of its face, in O₂, CaO at 1.0 Å, CaW at 1.3 Å, CaO at 1.6 Å", "CoPt ends, before relaxing and in one cell of its face, in Co, Pt at 1.9 Å", "the potential has no spin, and was given Ni in place of Co", "in the search, ferromagnetic CoPt kept its bulk's structure throughout"], "other_endings": ["in the same DFT with Ca₃WO₆ ending in O, O at 0.6 Å, CaO at 1.3 Å, CaW at 1.6 Å (the cut goes through a plane of O₂, and leaves it partly filled, with O), which ranks 0.11 J/m² behind: electron barrier 0.73 eV, hole barrier 3.89 eV, dipole +0.87 eV and work of separation 1.63 J/m², with a bare ionisation energy of 7.42 eV for Ca₃WO₆ and Co–O nearest across (its joined cell's furthest atom, of O, moved 0.30 Å)", "in the same DFT with CoPt ending in Pt, Co at 1.9 Å, which ranks 0.40 J/m² behind: electron barrier 1.21 eV, hole barrier 3.41 eV, dipole +1.29 eV and work of separation 1.25 J/m², with a bare work function of 5.24 eV for CoPt and Pt–O nearest across (its joined cell's furthest atom, of O, moved 0.57 Å)"], "bonding": "shortest distance across 1.91 Å (Co–O, the film's atom first); contacts within 1.17 times their covalent radii and 0.7 Å of both atoms' shortest: Co–O 9.1 per nm² at 1.91–2.05 Å, Co–W 2.3 per nm² at 2.75 Å, Co–Ca 6.8 per nm² at 2.95–3.29 Å", "structure": {"cell_A": [[5.518, 0.0, 0.0], [-0.049, 7.967, 0.0], [0.0, 0.0, 48.0]], "symbols": "O O Ca O Ca W O Ca O O O O Ca O Ca W O Ca O O O O Ca O Ca W O Ca O O O O Ca O Ca W O Ca O O O O Ca O Ca W O Ca O O O O Ca O Ca W O Ca O O O O Ca O Ca W O Ca O O Pt Co Pt Co Pt Co Pt Co Pt Co Pt Co Pt Co Pt Co Pt Co Pt Co Pt Co Pt Co Pt Co Pt Co Pt Co Pt Co Pt Co Pt Co Pt Co Pt Co Pt Co Pt Co Pt Co Pt Co", "substrate_atoms": 70, "positions_from_the_learned_potential_A": [[0.61, 3.94, 7.21], [1.23, 0.2, 7.3], [0.15, 5.95, 7.94], [3.31, 1.77, 7.75], [2.67, 3.96, 7.89], [2.68, 0.15, 8.4], [2.41, 6.21, 8.38], [-0.0, 2.08, 8.2], [4.42, 7.69, 8.92], [4.51, 4.57, 9.49], [1.94, 0.57, 9.98], [1.61, 3.69, 10.01], [2.81, 5.79, 10.72], [4.9, 2.21, 10.63], [5.45, 0.04, 11.02], [-0.0, 3.99, 10.98], [0.58, 5.82, 11.29], [2.71, 2.2, 11.45], [3.95, 4.34, 12.08], [3.63, 7.4, 12.32], [0.9, 3.42, 12.63], [1.19, 0.4, 12.91], [5.39, 6.02, 13.58], [3.39, 1.79, 13.62], [2.73, 3.98, 13.93], [2.76, 0.0, 13.93], [2.08, 6.17, 14.24], [0.08, 1.94, 14.28], [4.28, 7.56, 14.94], [4.57, 4.55, 15.23], [1.84, 0.57, 15.53], [1.55, 3.58, 15.82], [2.81, 5.93, 16.49], [4.87, 2.19, 16.52], [0.0, 0.0, 16.83], [-0.02, 3.98, 16.83], [0.6, 5.78, 17.14], [2.65, 2.04, 17.18], [3.92, 4.39, 17.85], [3.63, 7.4, 18.14], [0.9, 3.42, 18.44], [1.19, 0.4, 18.72], [5.39, 6.02, 19.39], [3.39, 1.79, 19.43], [2.73, 3.98, 19.74], [2.76, 0.0, 19.74], [2.08, 6.17, 20.05], [0.08, 1.94, 20.09], [4.28, 7.56, 20.75], [4.57, 4.55, 21.04], [1.85, 0.57, 21.36], [1.53, 3.58, 21.6], [2.82, 5.92, 22.26], [4.89, 2.18, 22.4], [-0.03, 7.95, 22.62], [5.49, 4.0, 22.63], [0.62, 5.79, 22.93], [2.63, 2.1, 22.97], [3.94, 4.39, 23.67], [3.62, 7.3, 23.97], [0.97, 3.5, 24.22], [1.24, 0.36, 24.53], [-0.03, 5.99, 25.16], [3.29, 1.84, 25.23], [2.76, 4.1, 25.63], [2.84, 0.03, 25.54], [2.07, 6.3, 26.17], [0.04, 1.97, 25.66], [4.53, 7.69, 26.32], [4.75, 4.41, 26.67], [0.39, 4.44, 40.79], [4.52, 5.77, 38.96], [0.39, 4.44, 37.13], [4.52, 5.77, 35.3], [0.39, 4.44, 33.47], [4.52, 5.77, 31.65], [0.39, 4.44, 29.82], [4.52, 5.77, 27.99], [0.41, 1.78, 40.79], [4.54, 3.11, 38.96], [0.41, 1.78, 37.13], [4.54, 3.11, 35.3], [0.41, 1.78, 33.47], [4.54, 3.11, 31.65], [0.41, 1.78, 29.82], [4.54, 3.11, 27.99], [0.37, 7.1, 40.79], [4.55, 0.46, 38.96], [0.37, 7.1, 37.13], [4.55, 0.46, 35.3], [0.37, 7.1, 33.47], [4.55, 0.46, 31.65], [0.37, 7.1, 29.82], [4.55, 0.46, 27.99], [3.15, 4.44, 40.79], [1.76, 5.77, 38.96], [3.15, 4.44, 37.13], [1.76, 5.77, 35.3], [3.15, 4.44, 33.47], [1.76, 5.77, 31.65], [3.15, 4.44, 29.82], [1.76, 5.77, 27.99], [3.17, 1.78, 40.79], [1.78, 3.11, 38.96], [3.17, 1.78, 37.13], [1.78, 3.11, 35.3], [3.17, 1.78, 33.47], [1.78, 3.11, 31.65], [3.17, 1.78, 29.82], [1.78, 3.11, 27.99], [3.13, 7.1, 40.79], [1.79, 0.46, 38.96], [3.13, 7.1, 37.13], [1.79, 0.46, 35.3], [3.13, 7.1, 33.47], [1.79, 0.46, 31.65], [3.13, 7.1, 29.82], [1.79, 0.46, 27.99]], "relaxed_positions_A": [[0.61, 3.94, 7.21], [1.23, 0.2, 7.3], [0.15, 5.95, 7.94], [3.31, 1.77, 7.75], [2.67, 3.96, 7.89], [2.68, 0.15, 8.4], [2.41, 6.21, 8.38], [-0.0, 2.08, 8.2], [4.42, 7.69, 8.92], [4.51, 4.57, 9.49], [1.94, 0.57, 9.98], [1.61, 3.69, 10.01], [2.81, 5.79, 10.72], [4.9, 2.21, 10.63], [5.45, 0.04, 11.02], [-0.0, 3.99, 10.98], [0.58, 5.82, 11.29], [2.71, 2.2, 11.45], [3.95, 4.34, 12.08], [3.63, 7.4, 12.32], [0.9, 3.42, 12.63], [1.19, 0.4, 12.91], [5.39, 6.02, 13.58], [3.39, 1.79, 13.62], [2.73, 3.98, 13.93], [2.76, 0.0, 13.93], [2.08, 6.17, 14.24], [0.08, 1.94, 14.28], [4.28, 7.56, 14.94], [4.57, 4.55, 15.23], [1.84, 0.57, 15.53], [1.55, 3.58, 15.82], [2.81, 5.93, 16.49], [4.87, 2.19, 16.52], [0.0, 0.0, 16.83], [-0.02, 3.98, 16.83], [0.6, 5.78, 17.14], [2.65, 2.04, 17.18], [3.92, 4.39, 17.85], [3.63, 7.4, 18.14], [0.9, 3.42, 18.44], [1.19, 0.4, 18.72], [5.39, 6.02, 19.39], [3.39, 1.79, 19.43], [2.73, 3.98, 19.74], [2.76, 0.0, 19.74], [2.08, 6.17, 20.05], [0.08, 1.94, 20.09], [4.28, 7.56, 20.75], [4.57, 4.55, 21.04], [1.84, 0.57, 21.33], [1.52, 3.54, 21.57], [2.84, 5.92, 22.28], [4.89, 2.17, 22.39], [-0.03, 7.94, 22.63], [5.5, 3.98, 22.63], [0.63, 5.78, 22.9], [2.64, 2.07, 22.98], [3.94, 4.36, 23.66], [3.66, 7.3, 23.95], [0.99, 3.49, 24.2], [1.26, 0.36, 24.49], [-0.03, 6.02, 25.13], [3.3, 1.83, 25.21], [2.77, 4.06, 25.63], [2.84, 0.03, 25.56], [2.08, 6.27, 26.09], [0.02, 1.95, 25.61], [4.53, 7.7, 26.33], [4.77, 4.39, 26.62], [0.38, 4.46, 40.85], [4.51, 5.79, 39.02], [0.38, 4.46, 37.2], [4.51, 5.79, 35.37], [0.38, 4.46, 33.54], [4.52, 5.81, 31.71], [0.41, 4.48, 29.94], [4.55, 5.66, 28.06], [0.4, 1.8, 40.85], [4.53, 3.13, 39.02], [0.4, 1.8, 37.2], [4.53, 3.13, 35.37], [0.4, 1.8, 33.54], [4.51, 3.16, 31.72], [0.37, 1.8, 29.93], [4.56, 3.14, 28.15], [0.37, 7.12, 40.85], [4.54, 0.48, 39.02], [0.37, 7.12, 37.2], [4.54, 0.48, 35.37], [0.37, 7.12, 33.54], [4.56, 0.42, 31.71], [0.38, 7.13, 29.76], [4.41, 0.54, 28.06], [3.14, 4.46, 40.85], [1.75, 5.79, 39.02], [3.14, 4.46, 37.2], [1.75, 5.79, 35.37], [3.14, 4.46, 33.54], [1.76, 5.83, 31.7], [3.13, 4.45, 29.89], [1.8, 5.79, 28.07], [3.16, 1.8, 40.85], [1.77, 3.13, 39.02], [3.16, 1.8, 37.2], [1.77, 3.13, 35.37], [3.16, 1.8, 33.54], [1.77, 3.13, 31.72], [3.17, 1.79, 29.91], [1.73, 3.06, 28.2], [3.12, 7.12, 40.85], [1.79, 0.48, 39.02], [3.12, 7.12, 37.2], [1.79, 0.48, 35.37], [3.12, 7.12, 33.54], [1.78, 0.46, 31.72], [3.14, 7.11, 29.85], [1.79, 0.6, 28.03]], "largest_force_eV_per_A": 0.079}, "run_times": ["structure search with the learned potential PET-MAD and D3 (118 atoms): 275 s on 16 vCPUs (AMD EPYC).", "r²SCAN+rVV10 potentials and edges of a bulk crystal in our DFT code (20 atoms): 10 s on 16 vCPUs (Intel Xeon).", "HSE06 band edges of a bulk crystal in our DFT code (20 atoms): 14 s on 60 vCPUs (Intel Xeon).", "r²SCAN+rVV10 relaxation of a slab in our DFT code, 10 runs (48 to 118 atoms): 52 to 4,382 s each on 16 vCPUs (AMD EPYC, Intel Xeon).", "r²SCAN+rVV10 single point of a slab in our DFT code, 3 runs (118 atoms): 1,388 to 2,497 s each on 60 vCPUs (AMD EPYC, Intel Xeon).", "r²SCAN+rVV10 single point of a slab in our DFT code, 4 runs (48 to 70 atoms): 80 to 783 s each on 16 vCPUs (Intel Xeon)."]}